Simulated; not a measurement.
{"material": "R-3 Te₄O₉(0001) on P6₃mc BeO(0001)A", "family": "junctions of semiconductors and insulators", "design": {"substrate": "BeO", "film": "Te4O9", "fit": 1}, "method": "One abrupt interface between two stoichiometric slabs in vacuum, at 0 K, with the film strained to the substrate. Indices are on the axes of each space group's standard setting. Each crystal was relaxed beforehand in r²SCAN+rVV10 in VASP. The learned potential PET-MAD ranked its faces and endings, and with D3 chose the arrangement, and but for magnetic metals and some other magnets set the film's thinning and inner displacements and each slab's far face, which DFT holds as they are. r²SCAN+rVV10 in our DFT code (PAW, 480 eV, dipole correction) relaxed up to 6 Å on each side of the interface, and the same atoms of each slab alone, for up to three pairs of endings. The values are those of the pair with the highest work of separation less the cost of its two cuts, which is the potential's less what the bare slabs gain in DFT. Band edges are those of the unstrained bulk crystals in HSE06, plus any spin–orbit shift from r²SCAN in VASP, lined up by the atoms' potentials in each slab's middle, and followed to the interface along any field there.", "check_against_measurements": {"summary": "The valence offsets were compared with published measurements on 103 pairs, whatever face was measured, and the conduction offsets on 40, many of them derived from measured gaps. They were 0.91 and 0.93 eV off (root mean square). Half of the valence offsets were within 0.38 eV, but 19 missed by over 1 eV, and the worst by 3.9 eV. Sorted afterwards, those with a face that is said to be made neutral by a partly filled plane, or with a warning of a field, did no better than predicting no change, and those with a gap of over 6 eV were about 1.2 eV off. The work and the dipole are unchecked. About a fifth of the library was added after this comparison: most of its magnets, ordered alloys and semimetals, every crystal of over 24 atoms, and those with Pr, Nd or a noble gas.", "properties": {"valence offset": {"bar": "missed, with a mean error in a change of 0.92 eV, against a bar of 0.35 and 1.76 for predicting no change", "least_change_taken_as_resolved": "0.95 eV"}, "conduction offset": {"bar": "missed, with a mean error in a change of 0.70 eV, against a bar of 0.35 and 1.42 for predicting no change", "least_change_taken_as_resolved": "0.95 eV"}}}, "warnings": ["Only those faces of Te₄O₉ that have small cells were tried, so it may have one of lower energy.", "Nothing tests how far the two crystals would react in time, or whether this interface could be grown. Other faces, endings or oxygen contents can give very different values."], "caution": "Some of these results are doubtful; see the notes after them.", "substrate": {"formula": "BeO", "space_group": "P6_3mc", "lattice_lengths_A": [2.689, 2.689, 4.366], "face": "(0001)A", "cells_in_the_ending": 4, "outer_planes_before_relaxing": "Be₃, O₄ at 0.5 Å, Be₄ at 2.2 Å, O₄ at 2.7 Å", "on_the_relaxed_bare_face": "each element's outermost atom lies at a depth of 0.0 Å for Be and 0.2 Å for O", "hse06_gap_eV": 9.59, "r2scan_rvv10_gap_without_spin_orbit_coupling_eV": 8.51, "spin_orbit_coupling_included": false, "bare_ionisation_energy_eV": 7.41, "bare_electron_affinity_eV": -2.19}, "film": {"formula": "Te4O9", "space_group": "R-3", "lattice_lengths_A": [9.298, 9.298, 14.438], "face": "(0001)", "cells_in_the_ending": 1, "outer_planes_before_relaxing": "Te₃O₃, O₆ at 0.5 Å, Te at 1.1 Å, Te at 1.6 Å", "on_the_relaxed_bare_face": "each element's outermost atom lies at a depth of 0.0 Å for O and 0.3 Å for Te", "note": "The lattice lengths are the unstrained crystal's, and the bare levels the strained film's.", "hse06_gap_eV": 3.62, "r2scan_rvv10_gap_without_spin_orbit_coupling_eV": 2.86, "spin_orbit_coupling_included": true, "bare_ionisation_energy_eV": 7.41, "bare_electron_affinity_eV": 3.79}, "fit": "1 cell of Te₄O₉(0001) on 12 of BeO(0001)A, with [11-20] along [1-100], in 75.1 Å² and 320 atoms; the film is strained by +0.2% and +0.2% in the plane and −0.3% along its normal", "values": {"valence_offset_eV": 0.62, "conduction_offset_eV": -5.35, "work_of_separation_J_per_m2": 0.75, "shortest_distance_across_A": 2.36, "interface_dipole_eV": 0.62, "alignment": "straddling (type I), with the lower conduction edge in Te₄O₉ and the higher valence edge in Te₄O₉"}, "standard_errors": {"valence_offset_eV": 0.22, "conduction_offset_eV": 0.22, "interface_dipole_eV": 0.22}, "definitions": {"valence_offset_eV": "The film's valence edge less the substrate's.", "conduction_offset_eV": "The film's conduction edge less the substrate's.", "work_of_separation_J_per_m2": "The energy to part the interface into two relaxed slabs, with the film still strained.", "shortest_distance_across_A": "The shortest distance between an atom of the substrate and one of the film.", "interface_dipole_eV": "How far joining raises the film's levels against the substrate's, from where a common vacuum level puts them.", "standard_errors": "Rough allowances for tied endings, a field in a slab, charge in r²SCAN's bands or a semimetal's gap on the k-mesh. They aren't statistical, and leave out the method's own error."}, "search": ["the learned potential PET-MAD, with D3's dispersion, relaxed 32 placings of 2 pairs of endings, and has a work of separation of 0.84 J/m² for this one", "BeO(0001)A is made neutral by a partly filled outer plane, and ends, before relaxing and in 4 cells of its face, in Be₃, O₄ at 0.5 Å, Be₄ at 2.2 Å, O₄ at 2.7 Å", "Te₄O₉ ends, before relaxing and in one cell of its face, in Te₃O₃, O₆ at 0.5 Å, Te at 1.1 Å, Te at 1.6 Å"], "other_endings": ["in the same DFT with BeO ending in O, Be₄ at 1.7 Å, O₄ at 2.2 Å, which ranks 0.18 J/m² behind: valence offset +1.93 eV, conduction offset −4.05 eV, dipole −0.52 eV and work of separation 1.04 J/m², with a bare ionisation energy of 9.86 eV for BeO and O–Be nearest across (its joined cell's furthest atom, of O, moved 1.51 Å; less sure, for a field in a slab, states deep in a bare slab's gap, a rearranged joined cell, a rearranged bare slab and the start of a reaction or of mixing)"], "bonding": "shortest distance across 2.36 Å (O–Be, the film's atom first); contacts within 1.17 times their covalent radii and 0.7 Å of both atoms' shortest: none", "structure": {"cell_A": [[0.0, 9.314, 0.0], [-8.066, -4.657, 0.0], [0.0, 0.0, 51.2]], "symbols": "Be O O O O Be Be Be Be O O O O Be Be Be Be O O O O Be Be Be Be O O O O Be Be Be Be O O O O Be Be Be Be O O O O Be Be Be Be O O O O Be Be Be Be O O O O Be Be Be Be O O O O Be Be Be Be O O O O Be Be Be Be O O O O Be Be Be Be O O O O Be Be Be Be O O O O Be Be Be Be O O O O Be Be Be Be O O O O Be Be Be Be O O O O Be Be Be Be O O O O Be Be Be Be O O O O Be Be Be Be O O O O Be Be Be Be O O O O Be Be Be Be O O O O Be Be Be Be O O O O Be Be Be Be O O O O Be Be Be Be O O O O Be Be Be Be O O O O Be Be Be Be O O O O Be Be Be Be O O O O Be Be Be O O O Te Te Te O O O O O O Te Te O O O O O O Te Te Te O O O O O O Te Te Te O O O O O O Te Te O O O O O O Te Te Te O O O O O O Te Te Te O O O O O O Te Te O O O O O O Te Te Te O O O O O O Te Te Te O O O O O O Te Te O O O O O O Te Te Te O O O", "substrate_atoms": 216, "positions_from_the_learned_potential_A": [[-1.34, 2.33, 6.87], [-1.34, 0.87, 7.43], [-2.61, 3.06, 7.43], [-4.03, 0.78, 7.59], [-5.46, 3.06, 7.43], [-4.03, 3.88, 7.82], [-2.78, 1.5, 8.08], [-6.72, 3.99, 8.08], [-5.28, 1.5, 8.09], [-4.03, 3.88, 9.57], [-2.69, 1.55, 9.7], [-6.72, 3.88, 9.7], [-5.38, 1.55, 9.7], [-1.35, 0.77, 10.19], [-2.7, 3.11, 10.2], [-4.03, 0.78, 10.23], [-5.37, 3.11, 10.2], [-1.34, 0.78, 11.85], [-2.69, 3.1, 11.85], [-4.03, 0.78, 11.85], [-5.38, 3.1, 11.85], [-4.03, 3.88, 12.38], [-2.69, 1.55, 12.38], [-6.72, 3.88, 12.38], [-5.38, 1.55, 12.38], [-4.03, 3.88, 14.03], [-2.69, 1.55, 14.03], [-6.72, 3.88, 14.03], [-5.38, 1.55, 14.03], [-1.34, 0.78, 14.56], [-2.69, 3.1, 14.56], [-4.03, 0.78, 14.56], [-5.38, 3.1, 14.56], [-1.34, 0.78, 16.21], [-2.69, 3.1, 16.21], [-4.03, 0.78, 16.21], [-5.38, 3.1, 16.21], [-4.03, 3.88, 16.75], [-2.69, 1.55, 16.75], [-6.72, 3.88, 16.75], [-5.38, 1.55, 16.75], [-4.03, 3.88, 18.4], [-2.69, 1.55, 18.4], [-6.72, 3.88, 18.4], [-5.38, 1.55, 18.4], [-1.34, 0.78, 18.93], [-2.69, 3.1, 18.93], [-4.03, 0.78, 18.93], [-5.38, 3.1, 18.93], [-1.34, 0.78, 20.58], [-2.69, 3.1, 20.58], [-4.03, 0.78, 20.58], [-5.38, 3.1, 20.58], [-4.03, 3.88, 21.11], [-2.69, 1.55, 21.11], [-6.72, 3.88, 21.11], [-5.38, 1.55, 21.11], [-4.03, 3.88, 22.75], [-2.69, 1.55, 22.76], [-6.71, 3.88, 22.78], [-5.37, 1.55, 22.76], [-1.38, 0.73, 23.32], [-2.7, 3.13, 23.33], [-4.03, 0.77, 23.23], [-5.32, 3.1, 23.32], [-1.38, 0.84, 24.95], [-2.63, 3.1, 24.94], [-4.03, 0.77, 24.93], [-5.42, 3.04, 24.95], [-2.7, 1.61, 25.2], [-6.73, 3.82, 25.06], [-5.43, 1.51, 25.2], [-4.03, -2.33, 6.87], [-4.03, 5.53, 7.43], [-5.3, -1.6, 7.43], [-6.72, -3.88, 7.59], [-0.08, 3.06, 7.43], [-6.72, -0.77, 7.82], [-5.47, -3.15, 8.08], [-1.34, 3.99, 8.08], [-7.97, -3.15, 8.09], [-6.72, -0.77, 9.57], [-5.38, -3.1, 9.7], [-1.35, 3.88, 9.7], [-0.0, 1.55, 9.7], [-4.03, 5.43, 10.19], [-5.39, -1.55, 10.2], [-6.72, -3.88, 10.23], [-8.06, -1.55, 10.2], [-4.03, 5.43, 11.85], [-5.38, -1.55, 11.85], [-6.72, -3.88, 11.85], [-8.07, -1.55, 11.85], [-6.72, -0.78, 12.38], [-5.38, 6.21, 12.38], [-1.34, 3.88, 12.38], [-0.0, 1.55, 12.38], [-6.72, -0.78, 14.03], [-5.38, 6.21, 14.03], [-1.34, 3.88, 14.03], [-0.0, 1.55, 14.03], [-4.03, 5.43, 14.56], [-5.38, -1.55, 14.56], [-6.72, -3.88, 14.56], [-8.07, -1.55, 14.56], [-4.03, 5.43, 16.21], [-5.38, -1.55, 16.21], [-6.72, -3.88, 16.21], [-8.07, -1.55, 16.21], [-6.72, -0.78, 16.75], [-5.38, 6.21, 16.75], [-1.34, 3.88, 16.75], [-0.0, 1.55, 16.75], [-6.72, -0.78, 18.4], [-5.38, 6.21, 18.4], [-1.34, 3.88, 18.4], [-0.0, 1.55, 18.4], [-4.03, 5.43, 18.93], [-5.38, -1.55, 18.93], [-6.72, -3.88, 18.93], [-8.07, -1.55, 18.93], [-4.03, 5.43, 20.58], [-5.38, -1.55, 20.58], [-6.72, -3.88, 20.58], [-8.07, -1.55, 20.58], [-6.72, -0.78, 21.11], [-5.38, 6.21, 21.11], [-1.34, 3.88, 21.11], [-0.0, 1.55, 21.11], [-6.72, -0.77, 22.75], [-5.38, -3.1, 22.78], [-1.34, 3.88, 22.74], [-0.0, 1.54, 22.78], [-4.0, 5.4, 23.31], [-5.4, -1.5, 23.32], [-6.72, 5.43, 23.19], [-8.05, -1.51, 23.31], [-4.03, 5.49, 24.9], [-5.3, -1.56, 24.96], [-6.72, 5.43, 24.98], [-0.05, 3.08, 24.91], [-5.33, 6.23, 25.06], [-1.34, 3.88, 25.25], [-0.05, 1.58, 25.06], [-6.72, 2.33, 6.87], [-6.72, 0.87, 7.43], [-7.98, 3.06, 7.43], [-1.34, 5.44, 7.59], [-2.77, -1.59, 7.43], [-1.34, -0.77, 7.82], [-0.09, 6.16, 8.08], [-4.03, -0.67, 8.08], [-2.6, 6.16, 8.09], [-1.35, -0.77, 9.57], [-0.0, 6.21, 9.7], [-4.03, -0.78, 9.7], [-2.69, 6.21, 9.7], [-6.72, 0.77, 10.19], [-0.01, 7.77, 10.2], [-1.34, 5.43, 10.23], [-2.68, -1.55, 10.2], [-6.72, 0.78, 11.85], [-0.0, 7.76, 11.85], [-1.34, 5.43, 11.85], [-2.69, -1.55, 11.85], [-1.34, 8.54, 12.38], [-0.0, 6.21, 12.38], [-4.03, -0.78, 12.38], [-2.69, 6.21, 12.38], [-1.34, 8.54, 14.03], [-0.0, 6.21, 14.03], [-4.03, -0.78, 14.03], [-2.69, 6.21, 14.03], [-6.72, 0.78, 14.56], [-0.0, 7.76, 14.56], [-1.34, 5.43, 14.56], [-2.69, -1.55, 14.56], [-6.72, 0.78, 16.21], [-0.0, 7.76, 16.21], [-1.34, 5.43, 16.21], [-2.69, -1.55, 16.21], [-1.34, 8.54, 16.75], [-0.0, 6.21, 16.75], [-4.03, -0.78, 16.75], [-2.69, 6.21, 16.75], [-1.34, 8.54, 18.4], [-0.0, 6.21, 18.4], [-4.03, -0.78, 18.4], [-2.69, 6.21, 18.4], [-6.72, 0.78, 18.93], [-0.0, 7.76, 18.93], [-1.34, 5.43, 18.93], [-2.69, -1.55, 18.93], [-6.72, 0.78, 20.58], [-0.0, 7.76, 20.58], [-1.34, 5.43, 20.58], [-2.69, -1.55, 20.58], [-1.34, 8.54, 21.11], [-0.0, 6.21, 21.11], [-4.03, -0.78, 21.11], [-2.69, 6.21, 21.11], [-1.35, 8.53, 22.75], [-0.0, 6.21, 22.74], [-4.03, -0.77, 22.76], [-2.69, 6.2, 22.74], [-6.74, 0.75, 23.33], [-0.04, 7.75, 23.31], [-1.34, 5.43, 23.23], [-2.66, 7.75, 23.33], [-6.75, 0.82, 24.94], [-8.02, 3.07, 24.91], [-1.34, 5.43, 24.87], [-2.72, 7.71, 24.94], [-0.0, 6.21, 25.25], [-3.97, -0.8, 25.21], [-2.69, 6.2, 25.25], [-4.25, -0.76, 44.33], [-2.61, 1.36, 44.33], [-5.26, 1.72, 44.33], [-6.85, 2.88, 44.06], [-4.46, 6.61, 44.06], [-0.82, 2.15, 44.06], [-1.6, 3.91, 43.93], [-7.97, 1.32, 43.93], [-2.55, 6.4, 43.93], [-6.95, -1.72, 43.55], [-0.42, 8.82, 43.55], [-4.75, 4.54, 43.55], [-4.04, 0.77, 43.21], [-1.35, 5.43, 42.72], [-6.46, 3.07, 42.2], [-4.81, -2.47, 42.2], [-0.84, 1.73, 42.2], [-3.73, 2.29, 42.01], [-5.51, 0.29, 42.01], [-2.89, -0.25, 42.01], [-6.53, -1.32, 41.73], [-0.99, -0.33, 41.73], [-4.61, 3.97, 41.73], [-1.2, 6.97, 41.59], [-2.76, 4.79, 41.59], [-0.1, 4.53, 41.59], [-6.87, 3.9, 39.45], [-5.33, 6.08, 39.45], [-7.99, -2.98, 39.45], [-1.54, 2.89, 39.29], [-7.12, 1.89, 39.28], [-3.47, 6.87, 39.28], [-4.3, -0.75, 39.07], [-2.59, 1.31, 39.07], [-5.23, 1.75, 39.07], [-1.59, 7.71, 38.78], [-3.2, 4.09, 38.78], [-7.32, -0.15, 38.78], [-6.73, -3.88, 38.34], [-4.04, 0.78, 37.89], [-1.11, 3.17, 37.45], [-7.57, 2.11, 37.45], [-3.43, 6.37, 37.45], [-6.47, -2.36, 37.16], [-0.11, 0.24, 37.16], [-5.53, 4.46, 37.16], [-1.17, 7.98, 36.94], [-3.64, 4.32, 36.94], [-7.3, -0.65, 36.95], [-3.91, 2.32, 36.78], [-5.43, 0.12, 36.78], [-2.77, -0.1, 36.78], [-1.49, 3.9, 34.65], [-8.02, 1.43, 34.65], [-2.61, 6.33, 34.65], [-4.22, -1.77, 34.49], [-1.75, 1.89, 34.48], [-6.15, 2.21, 34.49], [-6.99, 3.91, 34.27], [-5.28, 5.97, 34.28], [-7.92, -2.91, 34.27], [-4.28, 3.05, 33.98], [-5.89, -0.56, 33.98], [-1.95, -0.15, 33.98], [-1.35, 5.44, 33.54], [-6.73, -3.88, 33.09], [-3.8, -1.49, 32.66], [-2.2, 2.11, 32.65], [-6.12, 1.71, 32.65], [-1.09, 6.96, 32.36], [-2.8, 4.89, 32.36], [-0.15, 4.46, 32.36], [-3.86, 3.32, 32.15], [-6.33, -0.33, 32.15], [-1.92, -0.65, 32.15], [-6.59, -2.34, 31.98], [-0.06, 0.12, 31.99], [-5.46, 4.55, 31.98], [-4.21, -0.76, 29.83], [-2.62, 1.39, 29.83], [-5.28, 1.7, 29.83], [-6.88, 2.96, 29.63], [-4.51, 6.54, 29.63], [-0.73, 2.15, 29.63], [-1.61, 3.88, 29.57], [-7.94, 1.33, 29.57], [-2.56, 6.44, 29.57], [-6.97, -1.57, 29.17], [-0.53, 8.73, 29.17], [-4.61, 4.49, 29.16], [-4.03, 0.78, 28.73], [-1.35, 5.44, 28.45], [-6.5, 3.17, 27.78], [-4.88, -2.54, 27.78], [-0.74, 1.71, 27.78], [-3.75, 2.28, 27.49], [-5.48, 0.27, 27.49], [-2.88, -0.22, 27.49], [-6.62, -1.27, 27.27], [-0.96, -0.44, 27.27], [-4.52, 4.05, 27.27], [-1.18, 6.9, 27.24], [-2.7, 4.85, 27.23], [-0.16, 4.56, 27.23]], "relaxed_positions_A": [[-1.34, 2.33, 6.87], [-1.34, 0.87, 7.43], [-2.61, 3.06, 7.43], [-4.03, 0.78, 7.59], [-5.46, 3.06, 7.43], [-4.03, 3.88, 7.82], [-2.78, 1.5, 8.08], [-6.72, 3.99, 8.08], [-5.28, 1.5, 8.09], [-4.03, 3.88, 9.57], [-2.69, 1.55, 9.7], [-6.72, 3.88, 9.7], [-5.38, 1.55, 9.7], [-1.35, 0.77, 10.19], [-2.7, 3.11, 10.2], [-4.03, 0.78, 10.23], [-5.37, 3.11, 10.2], [-1.34, 0.78, 11.85], [-2.69, 3.1, 11.85], [-4.03, 0.78, 11.85], [-5.38, 3.1, 11.85], [-4.03, 3.88, 12.38], [-2.69, 1.55, 12.38], [-6.72, 3.88, 12.38], [-5.38, 1.55, 12.38], [-4.03, 3.88, 14.03], [-2.69, 1.55, 14.03], [-6.72, 3.88, 14.03], [-5.38, 1.55, 14.03], [-1.34, 0.78, 14.56], [-2.69, 3.1, 14.56], [-4.03, 0.78, 14.56], [-5.38, 3.1, 14.56], [-1.34, 0.78, 16.21], [-2.69, 3.1, 16.21], [-4.03, 0.78, 16.21], [-5.38, 3.1, 16.21], [-4.03, 3.88, 16.75], [-2.69, 1.55, 16.75], [-6.72, 3.88, 16.75], [-5.38, 1.55, 16.75], [-4.03, 3.88, 18.4], [-2.69, 1.55, 18.4], [-6.72, 3.88, 18.4], [-5.38, 1.55, 18.4], [-1.34, 0.78, 18.93], [-2.69, 3.1, 18.93], [-4.03, 0.78, 18.93], [-5.38, 3.1, 18.93], [-1.34, 0.78, 20.58], [-2.69, 3.1, 20.58], [-4.03, 0.78, 20.58], [-5.38, 3.1, 20.58], [-4.03, 3.88, 21.11], [-2.69, 1.55, 21.11], [-6.72, 3.88, 21.11], [-5.38, 1.55, 21.11], [-4.03, 3.88, 22.75], [-2.69, 1.55, 22.75], [-6.71, 3.89, 22.77], [-5.37, 1.55, 22.75], [-1.38, 0.74, 23.33], [-2.7, 3.13, 23.34], [-4.03, 0.78, 23.24], [-5.33, 3.1, 23.33], [-1.38, 0.85, 24.95], [-2.63, 3.1, 24.95], [-4.03, 0.78, 24.94], [-5.43, 3.04, 24.95], [-2.7, 1.62, 25.23], [-6.73, 3.82, 25.08], [-5.43, 1.51, 25.23], [-4.03, -2.33, 6.87], [-4.03, 5.53, 7.43], [-5.3, -1.6, 7.43], [-6.72, -3.88, 7.59], [-0.08, 3.06, 7.43], [-6.72, -0.77, 7.82], [-5.47, -3.15, 8.08], [-1.34, 3.99, 8.08], [-7.97, -3.15, 8.09], [-6.72, -0.77, 9.57], [-5.38, -3.1, 9.7], [-1.35, 3.88, 9.7], [-0.0, 1.55, 9.7], [-4.03, 5.43, 10.19], [-5.39, -1.55, 10.2], [-6.72, -3.88, 10.23], [-8.06, -1.55, 10.2], [-4.03, 5.43, 11.85], [-5.38, -1.55, 11.85], [-6.72, -3.88, 11.85], [-8.07, -1.55, 11.85], [-6.72, -0.78, 12.38], [-5.38, 6.21, 12.38], [-1.34, 3.88, 12.38], [0.0, 1.55, 12.38], [-6.72, -0.78, 14.03], [-5.38, 6.21, 14.03], [-1.34, 3.88, 14.03], [0.0, 1.55, 14.03], [-4.03, 5.43, 14.56], [-5.38, -1.55, 14.56], [-6.72, -3.88, 14.56], [-8.07, -1.55, 14.56], [-4.03, 5.43, 16.21], [-5.38, -1.55, 16.21], [-6.72, -3.88, 16.21], [-8.07, -1.55, 16.21], [-6.72, -0.78, 16.75], [-5.38, 6.21, 16.75], [-1.34, 3.88, 16.75], [0.0, 1.55, 16.75], [-6.72, -0.78, 18.4], [-5.38, 6.21, 18.4], [-1.34, 3.88, 18.4], [0.0, 1.55, 18.4], [-4.03, 5.43, 18.93], [-5.38, -1.55, 18.93], [-6.72, -3.88, 18.93], [-8.07, -1.55, 18.93], [-4.03, 5.43, 20.58], [-5.38, -1.55, 20.58], [-6.72, -3.88, 20.58], [-8.07, -1.55, 20.58], [-6.72, -0.78, 21.11], [-5.38, 6.21, 21.11], [-1.34, 3.88, 21.11], [0.0, 1.55, 21.11], [-6.72, -0.77, 22.75], [-5.39, -3.1, 22.77], [-1.34, 3.88, 22.74], [-0.0, 1.54, 22.77], [-4.01, 5.4, 23.31], [-5.4, -1.5, 23.33], [-6.72, 5.43, 23.2], [-8.05, -1.51, 23.31], [-4.03, 5.49, 24.91], [-5.3, -1.56, 24.95], [-6.72, 5.43, 24.98], [-0.06, 3.08, 24.91], [-5.32, 6.24, 25.08], [-1.33, 3.88, 25.28], [-0.05, 1.59, 25.08], [-6.72, 2.33, 6.87], [-6.72, 0.87, 7.43], [-7.98, 3.06, 7.43], [-1.34, 5.44, 7.59], [-2.77, -1.59, 7.43], [-1.34, -0.77, 7.82], [-0.09, 6.16, 8.08], [-4.03, -0.67, 8.08], [-2.6, 6.16, 8.09], [-1.35, -0.77, 9.57], [-0.0, 6.21, 9.7], [-4.03, -0.78, 9.7], [-2.69, 6.21, 9.7], [-6.72, 0.77, 10.19], [-0.01, 7.77, 10.2], [-1.34, 5.43, 10.23], [-2.68, -1.55, 10.2], [-6.72, 0.78, 11.85], [0.0, 7.76, 11.85], [-1.34, 5.43, 11.85], [-2.69, -1.55, 11.85], [-1.34, 8.54, 12.38], [0.0, 6.21, 12.38], [-4.03, -0.78, 12.38], [-2.69, 6.21, 12.38], [-1.34, 8.54, 14.03], [0.0, 6.21, 14.03], [-4.03, -0.78, 14.03], [-2.69, 6.21, 14.03], [-6.72, 0.78, 14.56], [0.0, 7.76, 14.56], [-1.34, 5.43, 14.56], [-2.69, -1.55, 14.56], [-6.72, 0.78, 16.21], [0.0, 7.76, 16.21], [-1.34, 5.43, 16.21], [-2.69, -1.55, 16.21], [-1.34, 8.54, 16.75], [0.0, 6.21, 16.75], [-4.03, -0.78, 16.75], [-2.69, 6.21, 16.75], [-1.34, 8.54, 18.4], [0.0, 6.21, 18.4], [-4.03, -0.78, 18.4], [-2.69, 6.21, 18.4], [-6.72, 0.78, 18.93], [0.0, 7.76, 18.93], [-1.34, 5.43, 18.93], [-2.69, -1.55, 18.93], [-6.72, 0.78, 20.58], [0.0, 7.76, 20.58], [-1.34, 5.43, 20.58], [-2.69, -1.55, 20.58], [-1.34, 8.54, 21.11], [0.0, 6.21, 21.11], [-4.03, -0.78, 21.11], [-2.69, 6.21, 21.11], [-1.35, 8.54, 22.75], [-0.0, 6.21, 22.74], [-4.03, -0.77, 22.75], [-2.69, 6.21, 22.74], [-6.74, 0.76, 23.34], [-0.04, 7.75, 23.31], [-1.34, 5.43, 23.24], [-2.66, 7.76, 23.34], [-6.75, 0.83, 24.95], [-8.02, 3.07, 24.91], [-1.34, 5.43, 24.88], [-2.72, 7.71, 24.95], [-0.0, 6.22, 25.27], [-3.97, -0.8, 25.23], [-2.69, 6.2, 25.28], [-4.24, -0.76, 44.33], [-2.61, 1.36, 44.33], [-5.26, 1.72, 44.33], [-6.85, 2.87, 44.06], [-4.46, 6.61, 44.05], [-0.81, 2.15, 44.05], [-1.59, 3.91, 43.93], [-7.97, 1.32, 43.93], [-2.55, 6.4, 43.93], [-6.94, -1.72, 43.54], [-0.42, 8.82, 43.54], [-4.75, 4.54, 43.55], [-4.04, 0.77, 43.21], [-1.35, 5.43, 42.72], [-6.46, 3.06, 42.2], [-4.81, -2.47, 42.2], [-0.84, 1.73, 42.2], [-3.73, 2.29, 42.0], [-5.51, 0.29, 42.01], [-2.88, -0.26, 42.0], [-6.53, -1.32, 41.73], [-0.98, -0.33, 41.73], [-4.61, 3.97, 41.73], [-1.2, 6.96, 41.59], [-2.75, 4.79, 41.59], [-0.1, 4.53, 41.59], [-6.87, 3.9, 39.44], [-5.33, 6.08, 39.44], [-7.98, -2.99, 39.44], [-1.53, 2.89, 39.28], [-7.12, 1.89, 39.28], [-3.46, 6.87, 39.28], [-4.3, -0.75, 39.06], [-2.59, 1.31, 39.07], [-5.23, 1.75, 39.07], [-1.59, 7.71, 38.77], [-3.19, 4.09, 38.77], [-7.32, -0.16, 38.78], [-6.72, -3.88, 38.34], [-4.04, 0.78, 37.89], [-1.11, 3.17, 37.45], [-7.57, 2.11, 37.45], [-3.43, 6.37, 37.45], [-6.47, -2.36, 37.16], [-0.11, 0.23, 37.16], [-5.53, 4.46, 37.16], [-1.17, 7.98, 36.94], [-3.64, 4.32, 36.94], [-7.3, -0.65, 36.95], [-3.9, 2.32, 36.78], [-5.43, 0.12, 36.78], [-2.77, -0.1, 36.78], [-1.49, 3.9, 34.65], [-8.01, 1.43, 34.65], [-2.61, 6.33, 34.65], [-4.22, -1.77, 34.49], [-1.74, 1.89, 34.48], [-6.15, 2.21, 34.48], [-6.99, 3.91, 34.27], [-5.28, 5.97, 34.27], [-7.92, -2.91, 34.27], [-4.28, 3.05, 33.98], [-5.88, -0.57, 33.98], [-1.94, -0.16, 33.98], [-1.35, 5.43, 33.54], [-6.72, -3.88, 33.09], [-3.8, -1.49, 32.65], [-2.19, 2.11, 32.65], [-6.12, 1.71, 32.65], [-1.09, 6.96, 32.36], [-2.79, 4.89, 32.36], [-0.15, 4.46, 32.36], [-3.86, 3.32, 32.14], [-6.33, -0.33, 32.15], [-1.92, -0.65, 32.15], [-6.59, -2.34, 31.98], [-0.05, 0.12, 31.98], [-5.46, 4.55, 31.98], [-4.2, -0.76, 29.81], [-2.62, 1.4, 29.81], [-5.28, 1.69, 29.81], [-6.88, 2.95, 29.64], [-4.49, 6.54, 29.64], [-0.73, 2.16, 29.64], [-1.61, 3.88, 29.55], [-7.94, 1.32, 29.55], [-2.56, 6.43, 29.55], [-6.97, -1.55, 29.17], [-0.55, 8.71, 29.17], [-4.58, 4.49, 29.17], [-4.03, 0.78, 28.72], [-1.35, 5.43, 28.45], [-6.49, 3.17, 27.79], [-4.88, -2.55, 27.79], [-0.73, 1.71, 27.79], [-3.76, 2.28, 27.47], [-5.47, 0.26, 27.47], [-2.87, -0.21, 27.47], [-6.63, -1.27, 27.29], [-0.96, -0.44, 27.29], [-4.51, 4.05, 27.29], [-1.16, 6.89, 27.23], [-2.7, 4.87, 27.23], [-0.17, 4.54, 27.23]], "largest_force_eV_per_A": 0.025}, "notes_on_the_results": {"warnings": ["The slab of BeO carries a field, by which its levels are put 1.46 eV higher at the interface than in its middle. The values are less sure for that.", "Alone, the slab of BeO has states deep in its gap, as a face that isn't fully reconstructed does. Its bare levels, the dipole and the work may therefore be far from a real surface's, and so may the line-up where the crystals hardly bond."]}, "run_times": ["structure search with the learned potential PET-MAD and D3 (320 atoms): 1,632 s on 16 vCPUs (AMD EPYC).", "r²SCAN+rVV10 potentials and edges of a bulk crystal in our DFT code, 2 runs (4 to 26 atoms): 3 to 13 s each on 16 vCPUs (AMD EPYC).", "HSE06 band edges of a bulk crystal in our DFT code (4 atoms): 4 s on 16 vCPUs (AMD EPYC).", "HSE06 band edges of a bulk crystal in our DFT code (26 atoms): 14 s on 60 vCPUs (Intel Xeon).", "r²SCAN+rVV10 relaxation of a slab in our DFT code, 5 runs (104 to 320 atoms): 104 to 936 s each on 16 vCPUs (AMD EPYC, Intel Xeon).", "r²SCAN+rVV10 single point of a slab in our DFT code, 2 runs (320 atoms): 243 to 247 s each on 60 vCPUs (Intel Xeon).", "r²SCAN+rVV10 single point of a slab in our DFT code, 3 runs (104 to 216 atoms): 138 to 198 s each on 16 vCPUs (AMD EPYC)."]}